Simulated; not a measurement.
{"formula": "LaAgSn", "space_group": "P-6m2", "property": "Bader charges", "method": {"name": "r²SCAN, with Bader's analysis of the density", "program": "our DFT code", "known_error": "In our tests on over 100 crystals, our DFT code's and VASP's mean charges of an element differed by 0.01 e in the median, and by about 0.3 e at most, in perchlorates, where our DFT code's match a calculation with all the electrons."}, "notes": ["A Bader charge is not an oxidation state: in a salt it's usually smaller, and in an alloy it also counts how the atoms share the space.", "Our own script averages the atoms' charges, and gives any maximum of the density on a bond between two like atoms of a non-metal or metalloid to those atoms.", "Electrons between the atoms, as in an electride, count as an atom's unless the density has a maximum there.", "The values leave out spin–orbit coupling."], "caution": "The crystal's structure or ground state is in some doubt; see the notes after the results.", "values": {"mean_charges_e": {"La": 1.47, "Ag": -0.71, "Sn": -0.77}, "mean_basin_volumes_Å3": {"La": 24.2, "Ag": 25.6, "Sn": 30.6}}, "structure": {"cell": {"a": 4.812, "c": 4.01}, "sites": [["La", "1a", 0, 0, 0], ["Ag", "1d", "1/3", "2/3", 0.5], ["Sn", "1f", "2/3", "1/3", 0.5]], "relaxed_in": "r²SCAN", "starting_structure": "a guess, made by putting other elements into a known structure and scaling its cell"}, "ground_state": {"method": "r²SCAN", "program": "our DFT code", "energy_above_hull_meV_per_atom": 74, "magnetic_order": "none"}, "notes_on_the_results": {"notes": ["The remaining notes are on the crystal's structure and ground state.", "The crystal lies 74 meV per atom above another structure of this formula, one built by analogy with a form of PrAgSn, in space group P6_3mc."]}, "run_times": {"this_property": ["Our DFT code, r²SCAN single point with Bader charges (3 atoms, 3,136 k-points): 32 s on 4 vCPUs (Intel Xeon)."]}}